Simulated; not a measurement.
{"formula": "Sr7Ge3N2", "space_group": "Cmmm", "property": "Bader charges", "method": {"name": "r²SCAN, with Bader's analysis of the density", "program": "our DFT code", "known_error": "In our tests on over 100 crystals, our DFT code's and VASP's mean charges of an element differed by 0.01 e in the median, and by about 0.3 e at most, in perchlorates, where our DFT code's match a calculation with all the electrons."}, "notes": ["Sites are numbered by element in the order of the structure's list, and are given only where an element's atoms differ by 0.05 e or more.", "A Bader charge is not an oxidation state: in a salt it's usually smaller, and in an alloy it also counts how the atoms share the space.", "Our own script averages the atoms' charges, and gives any maximum of the density on a bond between two like atoms of a non-metal or metalloid to those atoms.", "Electrons between the atoms, as in an electride, count as an atom's unless the density has a maximum there."], "values": {"mean_charges_e": {"Sr": 1.32, "Ge": -1.74, "N": -2.02}, "charges_of_unlike_sites_e": {"Ge1": -2.42, "Ge2": -1.39}, "mean_basin_volumes_Å3": {"Sr": 20.9, "Ge": 46.4, "N": 20.2}}, "structure": {"cell": {"a": 5.048, "b": 25.044, "c": 5.153}, "sites": [["Sr", "2a", 0, 0, 0], ["Sr", "4i", 0, 0.202, 0], ["Sr", "4i", 0, 0.4028, 0], ["Sr", "4j", 0, 0.097, 0.5], ["Ge", "2c", 0.5, 0, 0.5], ["Ge", "4j", 0, 0.2849, 0.5], ["N", "4i", 0, 0.1055, 0]], "relaxed_in": "r²SCAN", "starting_structure": "a guess, made by putting other elements into a known structure and scaling its cell"}, "ground_state": {"method": "r²SCAN", "program": "our DFT code", "energy_above_hull_meV_per_atom": 55, "magnetic_order": "none"}, "run_times": {"this_property": ["Our DFT code, r²SCAN single point with Bader charges (12 atoms, 320 k-points): 13 s on 16 vCPUs (AMD EPYC)."]}}